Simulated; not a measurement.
{"series": "Adsorption of water and the alcohols, ROH, on fluorinated monoclinic HfO₂(001), with 7.6 bridging F per nm²", "what_changes": "the group R", "about": "These values are gathered from the members' own records, and the series may have further members that aren't given here. A pair of members is compared in the methods that have both. The methods disagree on it if two put it in opposite orders, each by more than any stated margin, and it's otherwise too close to tell if one is within that margin. Signs are counted likewise. A percentage is null where the mean size is within the margin. Agreement between methods doesn't show that they're right.", "quantities": [{"quantity": "adsorption energy, in eV", "methods_and_checks": ["Plane-wave PAW DFT, with one adsorbate in a periodic slab's cell. A learned potential proposed the poses, r²SCAN+rVV10 relaxed the best, and the other functionals took its lowest structure, which they relaxed again on metals and left as it was elsewhere, so another form may be lower in them. Each value is for the lowest structure found in which the adsorbate stays whole, counted from the clean slab and the free adsorbate, and is negative for binding. A member that reacted in every start, or in effect in its lowest structure, is missing. Reactions weren't searched for and no barrier was calculated, so a member with no remark on a lower product may be only metastable too. Members can also differ in their cell, as each one's coverage shows, and unlike surfaces in their slab's thickness and in how fully they're ended."], "members": [{"member": "H2O", "note": "0.9 per nm²; O bonded to the surface's Hf at 2.26 Å, hydrogen-bonded; counted from a metastable form of the clean slab; its class is unchecked against measurements", "r²SCAN+rVV10": -1.36, "rev-vdW-DF2": -1.19, "RPBE-D3": -1.02, "HSE06-D3": -1.24, "ωB97M-V": -1.35}, {"member": "MeOH", "note": "0.9 per nm²; O bonded to the surface's Hf at 2.24 Å, hydrogen-bonded; counted from a metastable form of the clean slab; its class is unchecked against measurements", "r²SCAN+rVV10": -1.54, "rev-vdW-DF2": -1.35, "RPBE-D3": -1.19, "HSE06-D3": -1.43, "ωB97M-V": -1.55}, {"member": "EtOH", "note": "0.9 per nm²; O bonded to the surface's Hf at 2.23 Å, hydrogen-bonded; counted from a metastable form of the clean slab; its class is unchecked against measurements", "r²SCAN+rVV10": -1.6, "rev-vdW-DF2": -1.4, "RPBE-D3": -1.26, "HSE06-D3": -1.51, "ωB97M-V": -1.61}, {"member": "iPrOH", "note": "0.9 per nm²; O bonded to the surface's Hf at 2.23 Å, hydrogen-bonded; counted from a metastable form of the clean slab; its class is unchecked against measurements", "r²SCAN+rVV10": -1.66, "rev-vdW-DF2": -1.45, "RPBE-D3": -1.33, "HSE06-D3": -1.59, "ωB97M-V": -1.7}], "agreement": {"margin": 0.05, "all methods": {"on_each_member's_sign": {"agree": 4, "disagree": 0}, "on_each_pair's_order": {"agree": 4, "disagree": 0, "too_close_to_tell": 2}}, "rev-vdW-DF2 against r²SCAN+rVV10": {"on_each_member's_sign": {"agree": 4, "disagree": 0}, "on_each_pair's_order": {"agree": 4, "disagree": 0, "too_close_to_tell": 2}, "mean_difference": 0.193, "mean_absolute_difference_as_percent_of_the_mean_size": 12.5, "mean_absolute_difference_in_changes_between_members_as_percent_of_their_mean_size": 13.5}, "RPBE-D3 against r²SCAN+rVV10": {"on_each_member's_sign": {"agree": 4, "disagree": 0}, "on_each_pair's_order": {"agree": 6, "disagree": 0}, "mean_difference": 0.34, "mean_absolute_difference_as_percent_of_the_mean_size": 22.1, "mean_absolute_difference_in_changes_between_members_as_percent_of_their_mean_size": 6.3}, "HSE06-D3 against r²SCAN+rVV10": {"on_each_member's_sign": {"agree": 4, "disagree": 0}, "on_each_pair's_order": {"agree": 6, "disagree": 0}, "mean_difference": 0.0975, "mean_absolute_difference_as_percent_of_the_mean_size": 6.3, "mean_absolute_difference_in_changes_between_members_as_percent_of_their_mean_size": 17.7}, "ωB97M-V against r²SCAN+rVV10": {"on_each_member's_sign": {"agree": 4, "disagree": 0}, "on_each_pair's_order": {"agree": 6, "disagree": 0}, "mean_difference": -0.0125, "mean_absolute_difference_as_percent_of_the_mean_size": 1.1, "mean_absolute_difference_in_changes_between_members_as_percent_of_their_mean_size": 15.6}}}]}